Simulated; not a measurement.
{"material": "Pm-3m VIr₃(100) on Immm Li₂PdO₂(001)", "family": "metals on semiconductors and insulators", "design": {"substrate": "Li2PdO2", "film": "VIr3", "fit": 1}, "method": "One abrupt interface between two stoichiometric slabs in vacuum, at 0 K, with the film strained to the substrate. Indices are on the axes of each space group's standard setting. Each crystal was relaxed beforehand in r²SCAN+rVV10 in VASP. The learned potential PET-MAD ranked its faces and endings, and with D3 chose the arrangement, and but for magnetic metals and some other magnets set the film's thinning and inner displacements and each slab's far face, which DFT holds as they are. r²SCAN+rVV10 in our DFT code (PAW, 480 eV, dipole correction) relaxed up to 6 Å on each side of the interface, and the same atoms of each slab alone, for up to three pairs of endings. The values are those of the pair with the highest work of separation less the cost of its two cuts, which is the potential's less what the bare slabs gain in DFT. Band edges are those of the unstrained bulk crystals in HSE06, plus any spin–orbit shift from r²SCAN in VASP, lined up by the atoms' potentials in each slab's middle, and followed to the interface along any field there.", "check_against_measurements": {"summary": "The barriers were compared with published measurements on 249 pairs, whatever face was measured and with a pair's two barriers related by its measured gap, and were 0.45 eV off for electrons and 0.53 for holes (root mean square), with the largest misses on wide gaps. Their differences between two substrates under one metal beat predicting none, though for electrons only narrowly without the gaps of over 5 eV, but those between two metals on one substrate didn't: they were 0.44 eV off against 0.38, though 70% of those measured at 0.2 eV or more had the right sign. The works were compared with those of 62 pairs, mostly from liquid drops on ceramics or glass and then raised by 28% (the median by which the solid metals' calculated surface energies exceed their liquids' measured surface tensions), and were 0.76 J/m² too high on average, most of all on nitrides, SiC and diamond, and their differences were worse than predicting none (1.04 against 0.54 J/m²). The dipole is unchecked. Where two metals' barriers were calculated to differ by 0.65 eV or more, the measured difference was typically a third of that, so a ranking of metals is the calculation's, and may not hold in real contacts. The 25 electron barriers that were calculated at 0.6 eV or less, with 1.5 eV or more for holes, were 0.5 eV too low on average. About a fifth of the library was added after this comparison: most of its magnets, ordered alloys and semimetals, every crystal of over 24 atoms, and those with Pr, Nd or a noble gas. Eleven electron barriers with those metals, seven of them Cr's, were then 0.77 eV off, or 0.43 without Cr on BN, which was 2.2 eV too low. Three more were stopped unfinished.", "properties": {"electron barrier": {"bar": "missed, with an error in a change of substrate of 0.63 eV, against a bar of 0.40 and 1.31 for predicting no change", "least_change_taken_as_resolved": "0.65 eV"}, "hole barrier": {"bar": "missed, with an error in a change of substrate of 0.80 eV, against a bar of 0.40 and 1.71 for predicting no change", "least_change_taken_as_resolved": "0.8 eV"}}, "failed": {"a barrier's change between two metals on one substrate": "an error of 0.44 eV, against a bar of 0.40 and 0.38 for predicting no change", "work of separation": "an error in a change of 1.04 J/m², against a bar of 0.45 and 0.54 for predicting no change"}}, "known_limit": "Against measurements of liquid metals on crystals with a gap, this method's works of separation did worse than predicting no change. They are those of ideal, clean faces, and can be many times the measured ones, above all on diamond, SiC and nitrides. Our DFT code often warns that a k-mesh, which is shifted off Γ, lacks the crystal's symmetry. For 107 bulk crystals with that warning, the HSE06 gaps were within 0.1 eV of VASP's. Its effect on the slabs is untested.", "warnings": ["Nothing tests how far the two crystals would react in time, or whether this interface could be grown. Other faces, endings or oxygen contents can give very different values."], "substrate": {"formula": "Li2PdO2", "space_group": "Immm", "lattice_lengths_A": [2.988, 3.732, 9.159], "face": "(001)", "cells_in_the_ending": 1, "outer_planes_before_relaxing": "Li, O at 0.4 Å, Pd at 1.8 Å", "on_the_relaxed_bare_face": "each element's outermost atom lies at a depth of 0.0 Å for Li, 0.2 Å for O and 1.5 Å for Pd", "hse06_gap_eV": 3.25, "r2scan_rvv10_gap_without_spin_orbit_coupling_eV": 1.61, "spin_orbit_coupling_included": true, "bare_ionisation_energy_eV": 5.13, "bare_electron_affinity_eV": 1.88}, "film": {"formula": "VIr3", "space_group": "Pm-3m", "lattice_lengths_A": [3.8, 3.8, 3.8], "face": "(100)", "cells_in_the_ending": 1, "outer_planes_before_relaxing": "VIr, Ir₂ at 1.9 Å", "on_the_relaxed_bare_face": "each element's outermost atom lies at a depth of 0.0 Å for Ir and 0.0 Å for V", "note": "The lattice lengths are the unstrained crystal's, and the bare levels the strained film's.", "bare_work_function_eV": 5.31}, "fit": "4 cells of VIr₃(100) on 5 of Li₂PdO₂(001), with [010] along [010], in 55.8 Å² and 189 atoms; the film is strained by −1.7% and −1.8% in the plane and +1.3% along its normal", "values": {"electron_barrier_eV": 1.12, "hole_barrier_eV": 2.12, "work_of_separation_J_per_m2": 1.69, "shortest_distance_across_A": 1.92, "interface_dipole_eV": 2.31}, "standard_errors": {}, "definitions": {"electron_barrier_eV": "The substrate's conduction edge less the Fermi level.", "hole_barrier_eV": "The Fermi level less the substrate's valence edge.", "work_of_separation_J_per_m2": "The energy to part the interface into two relaxed slabs, with the film still strained.", "shortest_distance_across_A": "The shortest distance between an atom of the substrate and one of the film.", "interface_dipole_eV": "How far joining raises the film's levels against the substrate's, from where a common vacuum level puts them."}, "search": ["the learned potential PET-MAD, with D3's dispersion, relaxed 32 placings of 2 pairs of endings, and has a work of separation of 2.15 J/m² for this one", "Li₂PdO₂ ends, before relaxing and in one cell of its face, in Li, O at 0.4 Å, Pd at 1.8 Å", "VIr₃ ends, before relaxing and in one cell of its face, in VIr, Ir₂ at 1.9 Å"], "other_endings": ["in the same DFT with VIr₃ ending in Ir₂, VIr at 1.9 Å, which ranks 0.51 J/m² behind: electron barrier 1.13 eV, hole barrier 2.11 eV, dipole +2.21 eV and work of separation 1.17 J/m², with a bare work function of 5.22 eV for VIr₃ and Ir–O nearest across (its joined cell's furthest atom, of Li, moved 0.73 Å)"], "bonding": "shortest distance across 1.92 Å (V–O, the film's atom first); contacts within 1.17 times their covalent radii and 0.7 Å of both atoms' shortest: V–O 7.2 per nm² at 1.92–2.01 Å, Ir–O 1.8 per nm² at 2.21 Å, Ir–Li 12.6 per nm² at 2.39–2.93 Å", "structure": {"cell_A": [[0.0, 3.732, 0.0], [-14.942, 0.0, 0.0], [0.0, 0.0, 50.4]], "symbols": "Li O Pd O Li Li O Pd O Li Li O Pd O Li Li O Pd O Li Li O Pd O Li Li O Pd O Li Li O Pd O Li Li O Pd O Li Li O Pd O Li Li O Pd O Li Li O Pd O Li Li O Pd O Li Li O Pd O Li Li O Pd O Li Li O Pd O Li Li O Pd O Li Li O Pd O Li Li O Pd O Li Li O Pd O Li Li O Pd O Li Li O Pd O Li Li O Pd O Li Li O Pd O Li Li O Pd O Li Li O Pd O Li Ir Ir V Ir Ir Ir V Ir Ir Ir V Ir Ir Ir V Ir Ir Ir V Ir Ir Ir V Ir Ir Ir V Ir Ir Ir V Ir Ir Ir V Ir Ir Ir V Ir Ir Ir V Ir Ir Ir V Ir Ir Ir V Ir Ir Ir V Ir Ir Ir V Ir Ir Ir V Ir", "substrate_atoms": 125, "positions_from_the_learned_potential_A": [[-10.47, 1.86, 6.89], [-10.46, 3.72, 7.02], [-11.95, 3.73, 8.38], [-10.46, 3.73, 9.78], [-10.46, 1.86, 10.24], [-11.95, 3.73, 11.13], [-11.95, 1.86, 11.58], [-10.46, 1.87, 12.96], [-11.95, 1.87, 14.35], [-11.95, 3.73, 14.8], [-10.46, 1.87, 15.71], [-10.46, 0.0, 16.16], [-11.95, 0.0, 17.54], [-10.46, 3.73, 18.93], [-10.46, 1.87, 19.38], [-8.97, 0.0, 20.29], [-8.97, 1.87, 20.74], [-10.46, 1.87, 22.12], [-11.94, 1.8, 23.49], [-11.95, 3.66, 23.83], [-10.47, 1.91, 24.79], [-10.48, 0.08, 25.3], [-12.03, 3.52, 26.58], [-10.84, 0.26, 28.17], [-10.66, 2.09, 28.04], [-7.48, 1.86, 6.89], [-7.47, 3.72, 7.02], [-8.97, 3.73, 8.38], [-7.47, 3.73, 9.78], [-7.47, 1.86, 10.24], [-8.96, 3.73, 11.13], [-8.97, 1.86, 11.58], [-7.47, 1.87, 12.96], [-8.97, 1.87, 14.35], [-8.97, 3.73, 14.8], [-7.47, 1.87, 15.71], [-7.47, 0.0, 16.16], [-8.97, 0.0, 17.54], [-7.47, 3.73, 18.93], [-7.47, 1.87, 19.38], [-5.98, 0.0, 20.29], [-5.98, 1.87, 20.74], [-7.47, 1.87, 22.12], [-8.96, 1.91, 23.53], [-8.97, 0.05, 23.95], [-7.49, 1.93, 24.87], [-7.51, 0.07, 25.47], [-9.11, 0.23, 26.79], [-7.58, 0.42, 28.14], [-7.59, 2.27, 28.13], [-4.49, 1.86, 6.89], [-4.48, 3.72, 7.02], [-5.98, 3.73, 8.38], [-4.48, 3.73, 9.78], [-4.48, 1.86, 10.24], [-5.97, 3.73, 11.13], [-5.98, 1.86, 11.58], [-4.48, 1.87, 12.96], [-5.98, 1.87, 14.35], [-5.98, 3.73, 14.8], [-4.48, 1.87, 15.71], [-4.48, 0.0, 16.16], [-5.98, 0.0, 17.54], [-4.48, 3.73, 18.93], [-4.48, 1.87, 19.38], [-2.99, 0.0, 20.29], [-2.99, 1.87, 20.74], [-4.48, 1.87, 22.12], [-5.98, 1.92, 23.55], [-5.97, 0.06, 23.97], [-4.46, 1.93, 24.87], [-4.44, 0.07, 25.48], [-5.97, 0.25, 26.82], [-4.36, 0.42, 28.14], [-4.35, 2.27, 28.14], [-1.5, 1.86, 6.89], [-1.5, 3.72, 7.02], [-2.99, 3.73, 8.38], [-1.5, 3.73, 9.78], [-1.5, 1.86, 10.24], [-2.99, 3.73, 11.13], [-2.99, 1.86, 11.58], [-1.49, 1.87, 12.96], [-2.99, 1.87, 14.35], [-2.99, 3.73, 14.8], [-1.49, 1.87, 15.71], [-1.49, 0.0, 16.16], [-2.99, 0.0, 17.54], [-1.49, 3.73, 18.93], [-1.49, 1.87, 19.38], [-0.0, 0.0, 20.29], [-0.0, 1.87, 20.74], [-1.49, 1.87, 22.12], [-3.0, 1.91, 23.53], [-2.97, 0.04, 23.96], [-1.48, 1.91, 24.79], [-1.48, 0.08, 25.3], [-2.84, 0.23, 26.79], [-1.1, 0.26, 28.18], [-1.28, 2.1, 28.04], [-13.45, 1.86, 6.89], [-13.45, 3.72, 7.02], [-0.0, 3.73, 8.38], [-13.45, 3.73, 9.78], [-13.45, 1.86, 10.24], [-14.94, 3.73, 11.13], [-14.94, 1.86, 11.58], [-13.45, 1.87, 12.96], [-14.94, 1.87, 14.35], [-14.94, 3.73, 14.8], [-13.45, 1.87, 15.71], [-13.45, 0.0, 16.16], [-14.94, 0.0, 17.54], [-13.45, 3.73, 18.93], [-13.45, 1.87, 19.38], [-11.95, 0.0, 20.29], [-11.95, 1.87, 20.74], [-13.45, 1.87, 22.12], [-0.01, 1.8, 23.49], [-14.94, 3.66, 23.83], [-13.44, 1.65, 24.73], [-13.45, 3.45, 25.12], [-14.87, 3.52, 26.58], [-13.45, 2.88, 27.93], [-13.45, 1.02, 28.1], [-9.71, 0.48, 43.51], [-11.58, 2.34, 43.51], [-11.58, 0.48, 41.74], [-9.72, 2.34, 41.7], [-9.72, 0.48, 39.76], [-11.58, 2.34, 39.76], [-11.58, 0.48, 37.85], [-9.72, 2.34, 37.86], [-9.72, 0.48, 35.93], [-11.58, 2.34, 35.93], [-11.59, 0.47, 34.0], [-9.76, 2.34, 34.01], [-9.72, 0.48, 32.12], [-11.59, 2.36, 31.97], [-11.36, 0.43, 30.1], [-9.53, 2.32, 30.27], [-5.98, 0.48, 43.51], [-7.85, 2.34, 43.51], [-7.85, 0.48, 41.74], [-5.98, 2.34, 41.7], [-5.98, 0.48, 39.76], [-7.85, 2.34, 39.76], [-7.85, 0.48, 37.85], [-5.98, 2.34, 37.86], [-5.98, 0.48, 35.93], [-7.85, 2.34, 35.93], [-7.85, 0.47, 34.05], [-5.98, 2.34, 34.05], [-5.98, 0.47, 32.16], [-7.83, 2.34, 32.21], [-7.73, 0.44, 30.04], [-5.98, 2.31, 30.3], [-2.24, 0.48, 43.51], [-4.11, 2.34, 43.51], [-4.11, 0.48, 41.74], [-2.25, 2.34, 41.7], [-2.24, 0.48, 39.76], [-4.11, 2.34, 39.76], [-4.11, 0.48, 37.85], [-2.24, 2.34, 37.86], [-2.25, 0.48, 35.93], [-4.11, 2.34, 35.93], [-4.11, 0.47, 34.05], [-2.21, 2.34, 34.01], [-2.24, 0.48, 32.12], [-4.13, 2.34, 32.21], [-4.23, 0.44, 30.05], [-2.42, 2.32, 30.27], [-13.45, 0.48, 43.51], [-0.38, 2.34, 43.51], [-0.37, 0.48, 41.74], [-13.45, 2.34, 41.7], [-13.45, 0.48, 39.76], [-0.38, 2.34, 39.76], [-0.38, 0.48, 37.85], [-13.45, 2.34, 37.86], [-13.45, 0.48, 35.93], [-0.38, 2.34, 35.93], [-0.36, 0.48, 34.0], [-13.45, 2.36, 33.95], [-13.45, 0.52, 31.95], [-0.37, 2.36, 31.98], [-0.6, 0.43, 30.1], [-13.45, 2.43, 30.04]], "relaxed_positions_A": [[-10.47, 1.86, 6.89], [-10.46, 3.72, 7.02], [-11.95, 3.73, 8.38], [-10.46, 3.73, 9.78], [-10.46, 1.86, 10.24], [-11.95, 3.73, 11.13], [-11.95, 1.86, 11.58], [-10.46, 1.87, 12.96], [-11.95, 1.87, 14.35], [-11.95, 3.73, 14.8], [-10.46, 1.87, 15.71], [-10.46, 0.0, 16.16], [-11.95, 0.0, 17.54], [-10.46, 3.73, 18.93], [-10.46, 1.87, 19.38], [-8.97, 0.0, 20.29], [-8.97, 1.87, 20.74], [-10.46, 1.87, 22.12], [-11.94, 1.81, 23.48], [-11.94, 3.67, 23.88], [-10.47, 1.92, 24.83], [-10.49, 0.1, 25.3], [-12.04, 3.52, 26.59], [-10.88, 0.26, 28.2], [-10.74, 2.1, 28.12], [-7.48, 1.86, 6.89], [-7.47, 3.72, 7.02], [-8.97, 3.73, 8.38], [-7.47, 3.73, 9.78], [-7.47, 1.86, 10.24], [-8.96, 3.73, 11.13], [-8.97, 1.86, 11.58], [-7.47, 1.87, 12.96], [-8.97, 1.87, 14.35], [-8.97, 3.73, 14.8], [-7.47, 1.87, 15.71], [-7.47, 0.0, 16.16], [-8.97, 0.0, 17.54], [-7.47, 3.73, 18.93], [-7.47, 1.87, 19.38], [-5.98, 0.0, 20.29], [-5.98, 1.87, 20.74], [-7.47, 1.87, 22.12], [-8.96, 1.92, 23.52], [-8.96, 0.06, 24.01], [-7.49, 1.94, 24.92], [-7.51, 0.08, 25.47], [-9.11, 0.21, 26.82], [-7.61, 0.38, 28.19], [-7.58, 2.23, 28.17], [-4.49, 1.86, 6.89], [-4.48, 3.72, 7.02], [-5.98, 3.73, 8.38], [-4.48, 3.73, 9.78], [-4.48, 1.86, 10.24], [-5.97, 3.73, 11.13], [-5.98, 1.86, 11.58], [-4.48, 1.87, 12.96], [-5.98, 1.87, 14.35], [-5.98, 3.73, 14.8], [-4.48, 1.87, 15.71], [-4.48, 0.0, 16.16], [-5.98, 0.0, 17.54], [-4.48, 3.73, 18.93], [-4.48, 1.87, 19.38], [-2.99, 0.0, 20.29], [-2.99, 1.87, 20.74], [-4.48, 1.87, 22.12], [-5.98, 1.92, 23.54], [-5.98, 0.06, 24.06], [-4.46, 1.94, 24.92], [-4.44, 0.08, 25.47], [-5.98, 0.24, 26.88], [-4.34, 0.38, 28.19], [-4.38, 2.23, 28.17], [-1.5, 1.86, 6.89], [-1.5, 3.72, 7.02], [-2.99, 3.73, 8.38], [-1.5, 3.73, 9.78], [-1.5, 1.86, 10.24], [-2.99, 3.73, 11.13], [-2.99, 1.86, 11.58], [-1.49, 1.87, 12.96], [-2.99, 1.87, 14.35], [-2.99, 3.73, 14.8], [-1.49, 1.87, 15.71], [-1.49, 0.0, 16.16], [-2.99, 0.0, 17.54], [-1.49, 3.73, 18.93], [-1.49, 1.87, 19.38], [0.0, 0.0, 20.29], [0.0, 1.87, 20.74], [-1.49, 1.87, 22.12], [-3.0, 1.92, 23.52], [-2.99, 0.06, 24.01], [-1.48, 1.92, 24.83], [-1.47, 0.1, 25.3], [-2.84, 0.21, 26.82], [-1.07, 0.26, 28.2], [-1.21, 2.1, 28.12], [-13.45, 1.86, 6.89], [-13.45, 3.72, 7.02], [-0.0, 3.73, 8.38], [-13.45, 3.73, 9.78], [-13.45, 1.86, 10.24], [-14.94, 3.73, 11.13], [-14.94, 1.86, 11.58], [-13.45, 1.87, 12.96], [-14.94, 1.87, 14.35], [-14.94, 3.73, 14.8], [-13.45, 1.87, 15.71], [-13.45, 0.0, 16.16], [-14.94, 0.0, 17.54], [-13.45, 3.73, 18.93], [-13.45, 1.87, 19.38], [-11.95, 0.0, 20.29], [-11.95, 1.87, 20.74], [-13.45, 1.87, 22.12], [-0.01, 1.81, 23.48], [-14.96, 3.67, 23.88], [-13.45, 1.66, 24.77], [-13.45, 3.46, 25.11], [-14.86, 3.52, 26.59], [-13.45, 2.81, 27.92], [-13.45, 0.96, 28.18], [-9.71, 0.45, 43.56], [-11.58, 2.32, 43.56], [-11.58, 0.45, 41.79], [-9.71, 2.32, 41.75], [-9.71, 0.45, 39.81], [-11.58, 2.32, 39.81], [-11.58, 0.45, 37.91], [-9.71, 2.32, 37.91], [-9.71, 0.45, 35.98], [-11.58, 2.32, 35.98], [-11.59, 0.45, 34.04], [-9.75, 2.31, 34.06], [-9.72, 0.45, 32.15], [-11.59, 2.33, 32.03], [-11.39, 0.39, 30.14], [-9.57, 2.3, 30.32], [-5.97, 0.45, 43.56], [-7.84, 2.32, 43.56], [-7.84, 0.45, 41.79], [-5.98, 2.32, 41.75], [-5.98, 0.45, 39.81], [-7.84, 2.32, 39.81], [-7.85, 0.45, 37.91], [-5.98, 2.32, 37.91], [-5.98, 0.45, 35.98], [-7.84, 2.32, 35.98], [-7.85, 0.44, 34.1], [-5.98, 2.31, 34.1], [-5.98, 0.44, 32.2], [-7.83, 2.31, 32.24], [-7.73, 0.41, 30.11], [-5.98, 2.3, 30.36], [-2.24, 0.45, 43.56], [-4.11, 2.32, 43.56], [-4.11, 0.45, 41.79], [-2.24, 2.32, 41.75], [-2.24, 0.45, 39.81], [-4.11, 2.32, 39.81], [-4.11, 0.45, 37.91], [-2.24, 2.32, 37.91], [-2.24, 0.45, 35.98], [-4.11, 2.32, 35.98], [-4.11, 0.44, 34.1], [-2.21, 2.31, 34.06], [-2.24, 0.45, 32.15], [-4.12, 2.31, 32.24], [-4.22, 0.41, 30.11], [-2.39, 2.3, 30.32], [-13.44, 0.45, 43.56], [-0.37, 2.32, 43.56], [-0.37, 0.45, 41.79], [-13.45, 2.32, 41.75], [-13.45, 0.45, 39.81], [-0.37, 2.32, 39.81], [-0.37, 0.45, 37.91], [-13.45, 2.32, 37.91], [-13.45, 0.45, 35.98], [-0.37, 2.32, 35.98], [-0.36, 0.45, 34.04], [-13.45, 2.33, 34.01], [-13.45, 0.49, 32.04], [-0.36, 2.33, 32.03], [-0.57, 0.39, 30.14], [-13.45, 2.4, 30.09]], "largest_force_eV_per_A": 0.07}, "run_times": ["structure search with the learned potential PET-MAD and D3 (189 atoms): 333 s on 16 vCPUs (Intel Xeon).", "r²SCAN+rVV10 potentials and edges of a bulk crystal in our DFT code (5 atoms): 11 s on 16 vCPUs (Intel Xeon).", "HSE06 band edges of a bulk crystal in our DFT code (5 atoms): 6 s on 16 vCPUs (AMD EPYC).", "r²SCAN+rVV10 relaxation of a slab in our DFT code, 5 runs (64 to 189 atoms): 64 to 1,824 s each on 16 vCPUs (Intel Xeon).", "r²SCAN+rVV10 single point of a slab in our DFT code, 2 runs (189 atoms): 433 to 624 s each on 60 vCPUs (AMD EPYC, Intel Xeon).", "r²SCAN+rVV10 single point of a slab in our DFT code, 3 runs (64 to 125 atoms): 54 to 119 s each on 16 vCPUs (Intel Xeon)."]}